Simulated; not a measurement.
{"formula": "Nb5Te8", "space_group": "C2/m", "property": "orbital make-up of the electronic states", "method": {"name": "r²SCAN+rVV10, with Löwdin's projections of the states", "program": "our DFT code", "known_error": "In our tests on 61 crystals, our DFT code and VASP agreed within 0.05 eV on a centre and 1 point on a share nine times in ten, but another choice of orbitals often changes a share by 10 to 60% of itself, and typically moves a centre by 0.1 eV, or by 0.3 for an early metal's d and 0.7 for a metal's p."}, "notes": ["Our DFT code projects the states on free atoms' orbitals, made orthogonal by Löwdin's method, and our own script averages over energy, so counts and shares are approximate.", "A shell's centre is the mean energy of the middle 80% of its filled states, over all its element's atoms, and its marks are the means around their 10% and 90% points. Its count includes its share of the bonds, so a formally empty shell has one too.", "Energies are from the Fermi level, and states are counted down to −17 eV. A shell may have gaps between its marks, so its centre is a mean and needn't be a level. Weight in a distant band can pull a mark far out, and the centre too.", "Densities of states are of both spins, and are converged to about 5%, except beside narrow peaks and in dips. Those at the Fermi level are averaged over about 0.1 eV, so beside a steep edge they take in its tail.", "The rest of the states lies in shells that aren't named, such as most elements' outer s, or in no orbital, as between the atoms. Most metals' empty p shells aren't projected on, so their neighbours' counts and shares take in part of that weight.", "These states are calculated without spin–orbit coupling, which would split Te 5p.", "The remaining notes are on the crystal's structure and ground state.", "r²SCAN+rVV10 can give a metal moments that are too large, or that the real one lacks, and can choose the wrong order."], "caution": "The crystal's structure or ground state is in some doubt; see the notes after the results.", "structure": {"cell": {"a": 13.298, "b": 7.754, "c": 9.219, "beta": 134.77}, "sites": [["Nb", "2a", 0, 0, 0], ["Nb", "4h", 0, 0.3096, 0.5], ["Nb", "4i", 0.2872, 0, 0.0667], ["Te", "4i", 0.013, 0, 0.3213], ["Te", "4i", 0.4239, 0, 0.6602], ["Te", "8j", 0.2067, 0.2595, 0.1728]], "relaxed_in": "r²SCAN+rVV10", "starting_structure": "a guess, made by putting other elements into another crystal's structure, and relaxing or resizing it with learned potentials"}, "values": {"filled_shells": {"Nb 4d": {"electrons_per_atom": 4.3, "centre_eV": -2.28, "lower_mark_eV": -6.5, "upper_mark_eV": -0.4}, "Te 5s": {"electrons_per_atom": 1.7, "centre_eV": -11.46, "lower_mark_eV": -12.3, "upper_mark_eV": -8.3}, "Te 5p": {"electrons_per_atom": 4.2, "centre_eV": -3.15, "lower_mark_eV": -5.1, "upper_mark_eV": -1.2}}, "states_at_the_fermi_level_per_eV_per_atom": 0.34, "mean_states_per_eV_per_atom_in_ranges_from_the_fermi_level": {"−1.5 to 0 eV": 0.68, "−0.3 to 0 eV": 0.48, "0 to 0.3 eV": 0.3, "0 to 1.5 eV": 0.52}, "shares_at_the_fermi_level_percent": {"Nb 4d": 69, "Te 5p": 27, "Te 5s": 1, "the rest": 3}, "states_at_the_fermi_level_per_eV_per_atom_of_its_element": {"Nb 4d": 0.6, "Te 5s": 0.006, "Te 5p": 0.15}}, "ground_state": {"method": "r²SCAN+rVV10", "program": "our DFT code", "energy_above_hull_meV_per_atom": 22, "magnetic_order": "ferromagnetic", "kind_of_order_is_decided_in_this_method": false}, "notes_on_the_results": {"notes": ["Within 1.5 eV of the Fermi level the density of states, per eV and atom and averaged over about 0.1 eV, is highest (0.87) at +0.55 eV. It stays above half of that from +0.38 to +0.68 eV. Within 1.5 eV of the Fermi level it is lowest (0.29) at +0.25 eV.", "The remaining notes are on the crystal's structure and ground state.", "The magnetic order is undecided, since the lowest states are too close to rank with confidence."]}, "run_times": {"this_property": ["Our DFT code, r²SCAN+rVV10 single point with density of states (13 atoms, 6×6×6 k-mesh, 11×11×11 k-mesh for the density of states, spin-polarised): 3.3 min on 16 vCPUs (AMD EPYC)."]}}